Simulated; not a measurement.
{"material": "Pm-3m NdHg(100) on I-42d CdSiAs₂(101)", "family": "metals on semiconductors and insulators", "design": {"substrate": "CdSiAs2", "film": "NdHg", "fit": 1}, "method": "One abrupt interface between two stoichiometric slabs in vacuum, at 0 K, with the film strained to the substrate. Indices are on the axes of each space group's standard setting. Each crystal was relaxed beforehand in r²SCAN+rVV10 in VASP. The learned potential PET-MAD ranked its faces and endings, and with D3 chose the arrangement, and but for magnetic metals and some other magnets set the film's thinning and inner displacements and each slab's far face, which DFT holds as they are. r²SCAN+rVV10 in our DFT code (PAW, 480 eV, dipole correction) relaxed up to 6 Å on each side of the interface, and the same atoms of each slab alone, for up to three pairs of endings. The values are those of the pair with the highest work of separation less the cost of its two cuts, which is the potential's less what the bare slabs gain in DFT. Band edges are those of the unstrained bulk crystals in HSE06, plus any spin–orbit shift from r²SCAN in VASP, lined up by the atoms' potentials in each slab's middle, and followed to the interface along any field there.", "check_against_measurements": {"summary": "The barriers were compared with published measurements on 249 pairs, whatever face was measured and with a pair's two barriers related by its measured gap, and were 0.45 eV off for electrons and 0.53 for holes (root mean square), with the largest misses on wide gaps. Their differences between two substrates under one metal beat predicting none, though for electrons only narrowly without the gaps of over 5 eV, but those between two metals on one substrate didn't: they were 0.44 eV off against 0.38, though 70% of those measured at 0.2 eV or more had the right sign. The works were compared with those of 62 pairs, mostly from liquid drops on ceramics or glass and then raised by 28% (the median by which the solid metals' calculated surface energies exceed their liquids' measured surface tensions), and were 0.76 J/m² too high on average, most of all on nitrides, SiC and diamond, and their differences were worse than predicting none (1.04 against 0.54 J/m²). The dipole is unchecked. Where two metals' barriers were calculated to differ by 0.65 eV or more, the measured difference was typically a third of that, so a ranking of metals is the calculation's, and may not hold in real contacts. The 25 electron barriers that were calculated at 0.6 eV or less, with 1.5 eV or more for holes, were 0.5 eV too low on average. About a fifth of the library was added after this comparison: most of its magnets, ordered alloys and semimetals, every crystal of over 24 atoms, and those with Pr, Nd or a noble gas. Eleven electron barriers with those metals, seven of them Cr's, were then 0.77 eV off, or 0.43 without Cr on BN, which was 2.2 eV too low. Three more were stopped unfinished.", "properties": {"electron barrier": {"bar": "missed, with an error in a change of substrate of 0.63 eV, against a bar of 0.40 and 1.31 for predicting no change", "least_change_taken_as_resolved": "0.65 eV"}, "hole barrier": {"bar": "missed, with an error in a change of substrate of 0.80 eV, against a bar of 0.40 and 1.71 for predicting no change", "least_change_taken_as_resolved": "0.8 eV"}}, "failed": {"a barrier's change between two metals on one substrate": "an error of 0.44 eV, against a bar of 0.40 and 0.38 for predicting no change", "work of separation": "an error in a change of 1.04 J/m², against a bar of 0.45 and 0.54 for predicting no change"}}, "known_limit": "Against measurements of liquid metals on crystals with a gap, this method's works of separation did worse than predicting no change. They are those of ideal, clean faces, and can be many times the measured ones, above all on diamond, SiC and nitrides. Our DFT code often warns that a k-mesh, which is shifted off Γ, lacks the crystal's symmetry. For 107 bulk crystals with that warning, the HSE06 gaps were within 0.1 eV of VASP's. Its effect on the slabs is untested.", "warnings": ["The 4f electrons of Nd are held in the core, as for a trivalent atom, by pslibrary's PAW files with an added f projector that was set by agreement with VASP.", "Nothing tests how far the two crystals would react in time, or whether this interface could be grown. Other faces, endings or oxygen contents can give very different values."], "caution": "Some of these results are doubtful; see the notes after them.", "substrate": {"formula": "CdSiAs2", "space_group": "I-42d", "lattice_lengths_A": [5.9, 5.9, 10.918], "face": "(101)", "cells_in_the_ending": 2, "outer_planes_before_relaxing": "Cd, As at 0.6 Å, Cd at 1.3 Å, As₂ at 2.2 Å", "on_the_relaxed_bare_face": "each element's outermost atom lies at a depth of 0.0 Å for As, 0.5 Å for Cd and 2.1 Å for Si", "hse06_gap_eV": 1.45, "r2scan_rvv10_gap_without_spin_orbit_coupling_eV": 1.13, "spin_orbit_coupling_included": true, "bare_ionisation_energy_eV": 5.1, "bare_electron_affinity_eV": 3.65}, "film": {"formula": "NdHg", "space_group": "Pm-3m", "lattice_lengths_A": [3.8, 3.8, 3.8], "face": "(100)", "cells_in_the_ending": 1, "outer_planes_before_relaxing": "Nd, Hg at 1.9 Å", "on_the_relaxed_bare_face": "each element's outermost atom lies at a depth of 0.0 Å for Nd and 1.6 Å for Hg", "note": "The lattice lengths are the unstrained crystal's, and the bare levels the strained film's.", "bare_work_function_eV": 3.16}, "fit": "10 cells of NdHg(100) on 4 of CdSiAs₂(101), with [03-1] along [010], in 146.4 Å² and 240 atoms; the film is strained by +3.3% and −1.8% in the plane and −1.2% along its normal", "values": {"electron_barrier_eV": 0.36, "hole_barrier_eV": 1.09, "work_of_separation_J_per_m2": 2.3, "shortest_distance_across_A": 2.64, "interface_dipole_eV": -0.85}, "standard_errors": {}, "definitions": {"electron_barrier_eV": "The substrate's conduction edge less the Fermi level.", "hole_barrier_eV": "The Fermi level less the substrate's valence edge.", "work_of_separation_J_per_m2": "The energy to part the interface into two relaxed slabs, with the film still strained.", "shortest_distance_across_A": "The shortest distance between an atom of the substrate and one of the film.", "interface_dipole_eV": "How far joining raises the film's levels against the substrate's, from where a common vacuum level puts them."}, "search": ["the learned potential PET-MAD, with D3's dispersion, relaxed 32 placings of 2 pairs of endings, and has a work of separation of 2.06 J/m² for this one", "CdSiAs₂(101) is made neutral by a partly filled outer plane, and ends, before relaxing and in 2 cells of its face, in Cd, As at 0.6 Å, Cd at 1.3 Å, As₂ at 2.2 Å", "NdHg ends, before relaxing and in one cell of its face, in Nd, Hg at 1.9 Å", "the potential has no spin, and was given La in place of Nd"], "other_endings": ["in the same DFT with NdHg ending in Hg, Nd at 1.9 Å, which ranks 1.19 J/m² behind: electron barrier 0.91 eV, hole barrier 0.55 eV, dipole −0.30 eV and work of separation 1.18 J/m², with a bare work function of 4.25 eV for NdHg and Hg–Si nearest across (its joined cell's furthest atom, of Hg, moved 3.11 Å; less sure, for a rearranged joined cell)"], "bonding": "shortest distance across 2.64 Å (Hg–As, the film's atom first); contacts within 1.17 times their covalent radii and 0.7 Å of both atoms' shortest: Hg–As 1.4 per nm² at 2.64–2.67 Å, Nd–As 19.1 per nm² at 2.83–3.55 Å, Nd–Si 8.2 per nm² at 2.92–3.55 Å, Nd–Cd 10.9 per nm² at 2.94–3.57 Å, Hg–Cd 3.4 per nm² at 2.99–3.19 Å", "structure": {"cell_A": [[11.8, 0.0, 0.0], [0.0, 12.41, 0.0], [0.0, 0.0, 56.0]], "symbols": "Cd As Cd As As Si Si As As Si Si As As Cd Cd As As Cd Cd As As Si Si As As Si Si As As Cd Cd As As Cd Cd As As Si Si As As Si Si As As Cd Cd As As Cd Cd As As Si Si As As Si Si As As Cd Cd As As Cd Cd As As Si Si As As Si Si As As Cd As Cd Cd As Cd As As Si Si As As Si Si As As Cd Cd As As Cd Cd As As Si Si As As Si Si As As Cd Cd As As Cd Cd As As Si Si As As Si Si As As Cd Cd As As Cd Cd As As Si Si As As Si Si As As Cd Cd As As Cd Cd As As Si Si As As Si Si As As Cd As Cd Hg Nd Hg Nd Hg Nd Hg Nd Hg Nd Hg Nd Hg Nd Hg Nd Hg Nd Hg Nd Hg Nd Hg Nd Hg Nd Hg Nd Hg Nd Hg Nd Hg Nd Hg Nd Hg Nd Hg Nd Hg Nd Hg Nd Hg Nd Hg Nd Hg Nd Hg Nd Hg Nd Hg Nd Hg Nd Hg Nd Hg Nd Hg Nd Hg Nd Hg Nd Hg Nd Hg Nd Hg Nd Hg Nd Hg Nd Hg Nd", "substrate_atoms": 160, "positions_from_the_learned_potential_A": [[2.83, 5.12, 8.09], [0.9, 6.64, 7.62], [2.5, 8.33, 8.89], [1.25, 10.63, 9.18], [4.67, 3.94, 9.34], [2.62, 12.16, 10.26], [0.03, 5.95, 9.69], [4.63, 7.86, 10.38], [1.67, 1.82, 10.1], [11.76, 9.78, 10.99], [3.01, 3.57, 11.02], [4.48, 11.65, 11.51], [1.49, 5.36, 11.49], [0.1, 1.31, 12.23], [2.93, 7.39, 12.35], [1.22, 9.31, 12.95], [4.2, 3.09, 12.99], [2.95, 11.2, 13.61], [0.0, 4.99, 13.61], [1.48, 0.8, 14.47], [4.42, 7.01, 14.47], [2.95, 2.59, 14.91], [0.0, 8.8, 14.91], [4.66, 10.7, 15.56], [1.71, 4.5, 15.56], [0.0, 0.19, 16.2], [2.95, 6.4, 16.2], [4.42, 1.98, 16.64], [1.48, 8.19, 16.64], [0.0, 4.0, 17.5], [2.95, 10.2, 17.5], [1.24, 12.1, 18.15], [4.19, 5.9, 18.15], [2.95, 1.59, 18.8], [0.0, 7.8, 18.8], [1.48, 3.61, 19.66], [4.42, 9.81, 19.66], [2.95, 5.4, 20.1], [0.0, 11.6, 20.1], [4.66, 1.09, 20.75], [1.71, 7.3, 20.75], [0.0, 3.0, 21.39], [2.95, 9.2, 21.39], [4.42, 4.79, 21.83], [1.48, 10.99, 21.83], [0.0, 6.8, 22.69], [2.95, 0.6, 22.69], [1.24, 2.5, 23.34], [4.19, 8.7, 23.34], [2.95, 4.4, 23.99], [0.0, 10.6, 23.99], [1.48, 6.41, 24.85], [4.42, 0.21, 24.85], [2.95, 8.2, 25.29], [0.0, 2.0, 25.29], [4.66, 3.9, 25.94], [1.71, 10.1, 25.94], [0.0, 5.8, 26.59], [2.95, 12.01, 26.59], [4.42, 7.59, 27.02], [1.48, 1.38, 27.02], [0.0, 9.61, 27.88], [2.95, 3.4, 27.88], [1.17, 5.31, 28.54], [4.17, 11.48, 28.52], [3.0, 7.09, 29.23], [0.01, 1.06, 29.08], [1.46, 9.14, 30.04], [4.48, 3.07, 29.97], [2.86, 11.01, 30.41], [11.67, 4.94, 30.5], [4.94, 6.74, 31.21], [1.85, 0.59, 31.13], [0.02, 8.71, 31.89], [3.18, 2.65, 31.93], [4.15, 10.18, 32.21], [1.91, 4.75, 31.71], [11.07, 0.78, 31.78], [3.67, 0.65, 34.15], [0.34, 5.52, 33.64], [8.73, 5.12, 8.09], [6.8, 6.64, 7.62], [8.4, 8.33, 8.89], [7.15, 10.63, 9.18], [10.57, 3.94, 9.34], [8.52, 12.16, 10.26], [5.93, 5.95, 9.69], [10.53, 7.86, 10.38], [7.57, 1.82, 10.1], [5.86, 9.78, 10.99], [8.91, 3.57, 11.02], [10.38, 11.65, 11.51], [7.39, 5.36, 11.49], [6.0, 1.31, 12.23], [8.83, 7.39, 12.35], [7.12, 9.31, 12.95], [10.1, 3.09, 12.99], [8.85, 11.2, 13.61], [5.9, 4.99, 13.61], [7.37, 0.8, 14.47], [10.32, 7.01, 14.47], [8.85, 2.59, 14.91], [5.9, 8.8, 14.91], [10.56, 10.7, 15.56], [7.61, 4.5, 15.56], [5.9, 0.19, 16.2], [8.85, 6.4, 16.2], [10.32, 1.98, 16.64], [7.37, 8.19, 16.64], [5.9, 4.0, 17.5], [8.85, 10.2, 17.5], [7.14, 12.1, 18.15], [10.09, 5.9, 18.15], [8.85, 1.59, 18.8], [5.9, 7.8, 18.8], [7.37, 3.61, 19.66], [10.32, 9.81, 19.66], [8.85, 5.4, 20.1], [5.9, 11.6, 20.1], [10.56, 1.09, 20.75], [7.61, 7.3, 20.75], [5.9, 3.0, 21.39], [8.85, 9.2, 21.39], [10.32, 4.79, 21.83], [7.37, 10.99, 21.83], [5.9, 6.8, 22.69], [8.85, 0.6, 22.69], [7.14, 2.5, 23.34], [10.09, 8.7, 23.34], [8.85, 4.4, 23.99], [5.9, 10.6, 23.99], [7.37, 6.41, 24.85], [10.32, 0.21, 24.85], [8.85, 8.2, 25.29], [5.9, 2.0, 25.29], [10.56, 3.9, 25.94], [7.61, 10.1, 25.94], [5.9, 5.8, 26.59], [8.85, 12.01, 26.59], [10.32, 7.59, 27.02], [7.37, 1.38, 27.02], [5.9, 9.61, 27.88], [8.85, 3.4, 27.88], [7.24, 5.38, 28.49], [10.09, 11.52, 28.56], [8.88, 7.31, 29.27], [5.8, 1.02, 29.09], [7.3, 9.29, 30.07], [10.25, 3.05, 30.17], [8.78, 11.04, 30.47], [6.0, 4.82, 30.38], [10.36, 6.75, 31.47], [7.49, 0.55, 31.1], [6.12, 8.73, 32.09], [8.71, 2.38, 32.04], [10.15, 10.45, 32.36], [7.22, 4.23, 32.32], [6.19, 11.79, 33.06], [11.6, 1.83, 34.16], [4.42, 4.84, 33.29], [3.23, 0.55, 48.38], [4.41, 10.48, 46.56], [3.23, 0.53, 44.59], [4.4, 10.47, 42.58], [3.22, 0.54, 40.7], [4.42, 10.46, 38.79], [3.13, 0.57, 36.84], [4.5, 10.37, 35.25], [4.41, 4.27, 48.38], [5.59, 1.79, 46.56], [4.41, 4.26, 44.59], [5.58, 1.78, 42.58], [4.4, 4.26, 40.7], [5.39, 1.94, 38.57], [4.62, 4.72, 36.43], [5.98, 2.33, 34.46], [5.59, 7.99, 48.38], [6.77, 5.51, 46.56], [5.59, 7.98, 44.59], [6.76, 5.5, 42.58], [5.58, 7.99, 40.7], [6.83, 5.35, 38.63], [5.52, 7.83, 36.87], [6.76, 6.58, 34.27], [11.49, 1.79, 48.38], [0.87, 11.72, 46.56], [11.49, 1.77, 44.59], [0.86, 11.71, 42.58], [11.48, 1.78, 40.7], [1.0, 11.54, 38.58], [11.5, 1.57, 36.89], [1.18, 11.55, 33.89], [0.87, 5.51, 48.38], [2.05, 3.03, 46.56], [0.87, 5.5, 44.59], [2.04, 3.02, 42.58], [0.86, 5.5, 40.7], [2.02, 3.15, 38.68], [0.71, 5.77, 36.49], [2.21, 3.22, 34.8], [2.05, 9.24, 48.38], [3.23, 6.75, 46.56], [2.05, 9.22, 44.59], [3.22, 6.74, 42.58], [2.04, 9.23, 40.7], [3.04, 6.78, 38.48], [1.78, 9.06, 36.3], [2.71, 7.63, 32.98], [7.95, 3.03, 48.38], [9.13, 0.55, 46.56], [7.95, 3.02, 44.59], [9.12, 0.54, 42.58], [7.94, 3.02, 40.7], [9.14, 0.49, 38.8], [8.04, 2.78, 36.88], [9.13, 0.29, 34.39], [9.13, 6.75, 48.38], [10.31, 4.27, 46.56], [9.13, 6.74, 44.59], [10.3, 4.26, 42.58], [9.12, 6.74, 40.7], [10.46, 4.28, 38.54], [9.03, 6.62, 36.7], [9.57, 4.03, 34.43], [10.31, 10.48, 48.38], [11.49, 7.99, 46.56], [10.31, 10.46, 44.59], [11.48, 7.99, 42.58], [10.3, 10.47, 40.7], [11.42, 8.03, 38.71], [10.41, 10.68, 36.66], [10.88, 8.16, 34.66], [6.77, 11.72, 48.38], [7.95, 9.24, 46.56], [6.77, 11.7, 44.59], [7.94, 9.23, 42.58], [6.76, 11.71, 40.7], [7.91, 9.23, 38.52], [6.84, 12.0, 36.73], [7.96, 9.43, 34.65]], "relaxed_positions_A": [[2.83, 5.12, 8.09], [0.9, 6.64, 7.62], [2.5, 8.33, 8.89], [1.25, 10.63, 9.18], [4.67, 3.94, 9.34], [2.62, 12.16, 10.26], [0.03, 5.95, 9.69], [4.63, 7.86, 10.38], [1.67, 1.82, 10.1], [11.76, 9.78, 10.99], [3.01, 3.57, 11.02], [4.48, 11.65, 11.51], [1.49, 5.36, 11.49], [0.1, 1.31, 12.23], [2.93, 7.39, 12.35], [1.22, 9.31, 12.95], [4.2, 3.09, 12.99], [2.95, 11.2, 13.61], [0.0, 4.99, 13.61], [1.48, 0.8, 14.47], [4.42, 7.01, 14.47], [2.95, 2.59, 14.91], [0.0, 8.8, 14.91], [4.66, 10.7, 15.56], [1.71, 4.5, 15.56], [0.0, 0.19, 16.2], [2.95, 6.4, 16.2], [4.42, 1.98, 16.64], [1.48, 8.19, 16.64], [0.0, 4.0, 17.5], [2.95, 10.2, 17.5], [1.24, 12.1, 18.15], [4.19, 5.9, 18.15], [2.95, 1.59, 18.8], [0.0, 7.8, 18.8], [1.48, 3.61, 19.66], [4.42, 9.81, 19.66], [2.95, 5.4, 20.1], [0.0, 11.6, 20.1], [4.66, 1.09, 20.75], [1.71, 7.3, 20.75], [0.0, 3.0, 21.39], [2.95, 9.2, 21.39], [4.42, 4.79, 21.83], [1.48, 10.99, 21.83], [0.0, 6.8, 22.69], [2.95, 0.6, 22.69], [1.24, 2.5, 23.34], [4.19, 8.7, 23.34], [2.95, 4.4, 23.99], [0.0, 10.6, 23.99], [1.48, 6.41, 24.85], [4.42, 0.21, 24.85], [2.95, 8.2, 25.29], [0.0, 2.0, 25.29], [4.66, 3.9, 25.94], [1.71, 10.1, 25.94], [0.0, 5.8, 26.59], [2.95, 12.01, 26.59], [4.42, 7.59, 27.02], [1.48, 1.38, 27.02], [0.0, 9.61, 27.88], [2.95, 3.4, 27.88], [1.17, 5.27, 28.57], [4.19, 11.5, 28.51], [2.84, 7.28, 29.04], [0.1, 0.88, 29.2], [1.26, 9.37, 30.14], [4.5, 3.01, 29.97], [2.94, 10.94, 30.41], [11.59, 4.78, 30.46], [4.75, 6.67, 31.0], [1.8, 0.4, 31.33], [0.5, 9.69, 32.41], [3.01, 2.43, 31.77], [4.19, 9.86, 32.11], [1.32, 4.09, 32.1], [10.98, 0.7, 32.04], [3.88, 0.43, 34.61], [2.93, 6.68, 35.09], [8.73, 5.12, 8.09], [6.8, 6.64, 7.62], [8.4, 8.33, 8.89], [7.15, 10.63, 9.18], [10.57, 3.94, 9.34], [8.52, 12.16, 10.26], [5.93, 5.95, 9.69], [10.53, 7.86, 10.38], [7.57, 1.82, 10.1], [5.86, 9.78, 10.99], [8.91, 3.57, 11.02], [10.38, 11.65, 11.51], [7.39, 5.36, 11.49], [6.0, 1.31, 12.23], [8.83, 7.39, 12.35], [7.12, 9.31, 12.95], [10.1, 3.09, 12.99], [8.85, 11.2, 13.61], [5.9, 4.99, 13.61], [7.37, 0.8, 14.47], [10.32, 7.01, 14.47], [8.85, 2.59, 14.91], [5.9, 8.8, 14.91], [10.56, 10.7, 15.56], [7.61, 4.5, 15.56], [5.9, 0.19, 16.2], [8.85, 6.4, 16.2], [10.32, 1.98, 16.64], [7.37, 8.19, 16.64], [5.9, 4.0, 17.5], [8.85, 10.2, 17.5], [7.14, 12.1, 18.15], [10.09, 5.9, 18.15], [8.85, 1.59, 18.8], [5.9, 7.8, 18.8], [7.37, 3.61, 19.66], [10.32, 9.81, 19.66], [8.85, 5.4, 20.1], [5.9, 11.6, 20.1], [10.56, 1.09, 20.75], [7.61, 7.3, 20.75], [5.9, 3.0, 21.39], [8.85, 9.2, 21.39], [10.32, 4.79, 21.83], [7.37, 10.99, 21.83], [5.9, 6.8, 22.69], [8.85, 0.6, 22.69], [7.14, 2.5, 23.34], [10.09, 8.7, 23.34], [8.85, 4.4, 23.99], [5.9, 10.6, 23.99], [7.37, 6.41, 24.85], [10.32, 0.21, 24.85], [8.85, 8.2, 25.29], [5.9, 2.0, 25.29], [10.56, 3.9, 25.94], [7.61, 10.1, 25.94], [5.9, 5.8, 26.59], [8.85, 12.01, 26.59], [10.32, 7.59, 27.02], [7.37, 1.38, 27.02], [5.9, 9.61, 27.88], [8.85, 3.4, 27.88], [7.28, 5.42, 28.43], [10.03, 11.48, 28.6], [9.09, 7.24, 29.45], [5.89, 0.96, 29.14], [7.35, 9.15, 30.08], [10.23, 2.87, 30.01], [8.83, 10.9, 30.61], [5.98, 4.84, 30.27], [10.73, 6.66, 31.5], [7.44, 0.39, 31.22], [6.11, 8.42, 32.0], [8.8, 2.27, 31.91], [9.96, 10.34, 32.75], [7.45, 4.37, 32.01], [6.32, 11.35, 33.28], [11.38, 2.13, 34.66], [3.87, 4.92, 32.93], [3.07, 0.05, 47.92], [4.25, 9.97, 46.1], [3.08, 0.03, 44.12], [4.25, 9.96, 42.11], [3.07, 0.04, 40.24], [4.39, 10.08, 38.47], [2.73, -0.03, 36.98], [4.2, 9.83, 34.94], [4.25, 3.77, 47.92], [5.43, 1.29, 46.1], [4.26, 3.75, 44.12], [5.43, 1.28, 42.11], [4.25, 3.76, 40.24], [5.47, 1.47, 37.25], [4.49, 4.33, 36.42], [5.69, 2.21, 33.03], [5.43, 7.49, 47.92], [6.61, 5.01, 46.1], [5.44, 7.48, 44.12], [6.61, 5.0, 42.11], [5.43, 7.48, 40.24], [6.81, 5.0, 38.4], [5.49, 7.5, 36.79], [6.29, 5.96, 34.23], [11.33, 1.29, 47.92], [0.71, 11.22, 46.1], [11.34, 1.27, 44.12], [0.71, 11.21, 42.11], [11.33, 1.28, 40.24], [0.64, 11.01, 38.59], [11.44, 0.86, 36.97], [0.96, 11.83, 34.35], [0.71, 5.01, 47.92], [1.89, 2.53, 46.1], [0.72, 5.0, 44.12], [1.89, 2.52, 42.11], [0.71, 5.0, 40.24], [1.97, 2.63, 38.46], [0.63, 5.22, 36.38], [2.3, 2.95, 34.75], [1.89, 8.73, 47.92], [3.07, 6.25, 46.1], [1.9, 8.72, 44.12], [3.07, 6.24, 42.11], [1.89, 8.72, 40.24], [3.0, 6.32, 38.36], [1.74, 8.9, 36.71], [1.89, 7.14, 32.06], [7.79, 2.53, 47.92], [8.97, 0.05, 46.1], [7.8, 2.51, 44.12], [8.97, 0.04, 42.11], [7.79, 2.52, 40.24], [8.78, 0.14, 38.42], [7.58, 3.21, 35.73], [9.01, 0.52, 34.48], [8.97, 6.25, 47.92], [10.15, 3.77, 46.1], [8.98, 6.24, 44.12], [10.15, 3.76, 42.11], [8.97, 6.24, 40.24], [10.14, 3.6, 37.76], [8.95, 6.15, 36.05], [10.06, 4.47, 33.52], [10.15, 9.97, 47.92], [11.33, 7.49, 46.1], [10.16, 9.96, 44.12], [11.33, 7.48, 42.11], [10.15, 9.96, 40.24], [11.13, 7.36, 38.3], [10.25, 10.32, 36.42], [11.41, 7.89, 34.57], [6.61, 11.22, 47.92], [7.79, 8.73, 46.1], [6.62, 11.2, 44.12], [7.79, 8.72, 42.11], [6.61, 11.21, 40.24], [7.89, 8.72, 38.3], [6.87, 11.17, 36.4], [8.06, 8.91, 34.6]], "largest_force_eV_per_A": 0.059}, "notes_on_the_results": {"warnings": ["CdSiAs₂'s bare levels, and so the dipole, are those of its partly filled plane, and may be far from a real surface's. So may the line-up, where the crystals hardly bond.", "The joined cell has rearranged, moving an atom of Cd in CdSiAs₂ by 4.2 Å and an atom of Nd in NdHg by 2.9 Å, and another search could end elsewhere.", "The crystals have begun to react or mix, and the values include that. These atoms have lost at least half of their shortest bonds to their own crystal, and are bonded to the other: 1 As of CdSiAs₂ (from Cd to Hg), 1 Cd of CdSiAs₂ (from As to Hg), 1 As of CdSiAs₂ (from Si to Hg) and 2 Nd of NdHg (from Hg to Si).", "In the joined cell, through much of the slab of NdHg, some distances between neighbours have changed by about 0.5 Å beyond any strain, so it may no longer have the structure that is named."]}, "run_times": ["structure search with the learned potential PET-MAD and D3 (240 atoms): 720 s on 16 vCPUs (AMD EPYC).", "r²SCAN+rVV10 potentials and edges of a bulk crystal in our DFT code (8 atoms): 9 s on 16 vCPUs (Intel Xeon).", "HSE06 band edges of a bulk crystal in our DFT code (8 atoms): 12 s on 16 vCPUs (AMD EPYC).", "r²SCAN+rVV10 relaxation of a slab in our DFT code, 4 runs (160 to 240 atoms): 435 to 4,136 s each on 16 vCPUs (AMD EPYC).", "r²SCAN+rVV10 single point of a slab in our DFT code (240 atoms): 741 s on 60 vCPUs (Intel Xeon).", "r²SCAN+rVV10 single point of a slab in our DFT code (160 atoms): 312 s on 16 vCPUs (AMD EPYC).", "r²SCAN+rVV10 relaxation of a slab in our DFT code, 2 runs (80 atoms): 877 to 1,153 s each on 16 vCPUs (AMD EPYC).", "r²SCAN+rVV10 single point of a slab in our DFT code, 2 runs (80 atoms): 286 to 477 s each on 16 vCPUs (AMD EPYC, Intel Xeon).", "r²SCAN+rVV10 relaxation of a slab in our DFT code, 2 runs (240 atoms): 3,730 to 6,481 s each on 60 vCPUs (AMD EPYC, Intel Xeon).", "r²SCAN+rVV10 single point of a slab in our DFT code (240 atoms): 1,885 s on 60 vCPUs (AMD EPYC)."]}